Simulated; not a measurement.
{"formula": "Ru6AlSi5", "space_group": "Immm", "property": "orbital make-up of the electronic states", "method": {"name": "r²SCAN, with Löwdin's projections of the states", "program": "our DFT code", "known_error": "In our tests on 61 crystals, our DFT code and VASP agreed within 0.05 eV on a centre and 1 point on a share nine times in ten, but another choice of orbitals often changes a share by 10 to 60% of itself, and typically moves a centre by 0.1 eV, or by 0.3 for an early metal's d and 0.7 for a metal's p."}, "notes": ["Our DFT code projects the states on free atoms' orbitals, made orthogonal by Löwdin's method, and our own script averages over energy, so counts and shares are approximate.", "A shell's centre is the mean energy of the middle 80% of its filled states, over all its element's atoms, and its marks are the means around their 10% and 90% points. Its count includes its share of the bonds, so a formally empty shell has one too.", "Energies are from the Fermi level, and states are counted down to −12 eV, or −17 for Al 3p and Si 3p. A shell may have gaps between its marks, so its centre is a mean and needn't be a level. Weight in a distant band can pull a mark far out, and the centre too.", "Densities of states are of both spins, and are converged to about 5%, except beside narrow peaks and in dips. Those at the Fermi level are averaged over about 0.1 eV, so beside a steep edge they take in its tail.", "The rest of the states lies in shells that aren't named, such as most elements' outer s, or in no orbital, as between the atoms. Most metals' empty p shells aren't projected on, so their neighbours' counts and shares take in part of that weight."], "structure": {"cell": {"a": 4.126, "b": 5.841, "c": 12.381}, "sites": [["Ru", "4g", 0, 0.2567, 0], ["Ru", "8l", 0, 0.2466, 0.3308], ["Al", "2b", 0, 0.5, 0.5], ["Si", "2c", 0.5, 0.5, 0], ["Si", "4i", 0, 0, 0.163], ["Si", "4j", 0.5, 0, 0.3325]], "relaxed_in": "r²SCAN", "starting_structure": "a guess, made by putting other elements into another crystal's structure, and relaxing or resizing it with learned potentials"}, "values": {"filled_shells": {"Ru 4d": {"electrons_per_atom": 7.6, "centre_eV": -3.24, "lower_mark_eV": -6.8, "upper_mark_eV": -1.2}, "Al 3p": {"electrons_per_atom": 2.0, "centre_eV": -5.08, "lower_mark_eV": -10.3, "upper_mark_eV": -1.6}, "Si 3p": {"electrons_per_atom": 2.5, "centre_eV": -5.28, "lower_mark_eV": -8.8, "upper_mark_eV": -1.9}}, "states_at_the_fermi_level_per_eV_per_atom": 0.16, "mean_states_per_eV_per_atom_in_ranges_from_the_fermi_level": {"−1.5 to 0 eV": 0.48, "−0.3 to 0 eV": 0.16, "0 to 0.3 eV": 0.14, "0 to 1.5 eV": 0.32}, "shares_at_the_fermi_level_percent": {"Ru 4d": 50, "Si 3p": 18, "Al 3p": 4, "the rest": 28}, "states_at_the_fermi_level_per_eV_per_atom_of_its_element": {"Ru 4d": 0.16, "Al 3p": 0.069, "Si 3p": 0.069}}, "ground_state": {"method": "r²SCAN", "program": "our DFT code", "energy_above_hull_meV_per_atom": 0, "magnetic_order": "none"}, "notes_on_the_results": {"notes": ["Within 1.5 eV of the Fermi level the density of states, per eV and atom and averaged over about 0.1 eV, is highest (1.14) at the upper end of that range. Within 1.5 eV of the Fermi level it is lowest (0.092) at +0.60 eV."]}, "run_times": {"this_property": ["Our DFT code, r²SCAN single point with density of states (12 atoms, 9×9×9 k-mesh, 17×17×17 k-mesh for the density of states): 41 s on 16 vCPUs (AMD EPYC)."]}}